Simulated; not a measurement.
{"series": "Single impacts of Kr at 25 eV on amorphous SiO₂ with 4.1 Si–CH₃ per nm², along the normal", "what_changes": "the aim", "about": "These values are gathered from the members' own records, and the series may have further members that aren't given here. A pair of members is compared in the methods that have both. The methods disagree on it if two put it in opposite orders, each by more than any stated margin, and it's otherwise too close to tell if one is within that margin. Signs are counted likewise. A percentage is null where the mean size is within the margin. Agreement between methods doesn't show that they're right.", "quantities": [{"quantity": "the share of its energy that the projectile takes away, in %", "methods_and_checks": ["Each value is from one trajectory of a neutral atom into a slab at rest, by Born–Oppenheimer dynamics in VASP in the functional that is named. It hasn't been checked against measurements. The periodic cells are small, which can change what leaves and the damage. Such cells were tested against much larger ones with Ar, on a learned potential. Where either cell lost an atom off its top, both lost as many in about 70%. The counts of broken bonds differed by 28% of their mean. Bonds are judged by distance."], "members": [{"member": "a point 0.1 Å from the highest Si atom", "note": "In r²SCAN: The Kr is reflected, and keeps 1.39 eV (5.6% of its energy). Nothing else leaves within 374 fs. Once relaxed, atoms of the slab that have moved by over 1 Å: 3 C, 1 O and 12 H (the deepest began 1.2 Å beneath the host's top), of which 8 took a like atom's place (7 with no change of bonds, as when a group turns). The furthest move is 4.23 Å. Bonds between its remaining atoms that are broken: none. New ones: none. Its own record lists a doubt.", "r²SCAN": 5.6}, {"member": "point 1 of an evenly scattered sequence", "note": "In r²SCAN: The Kr is reflected, and keeps 2.06 eV (8.2% of its energy). Nothing else leaves within 678 fs. No bond is left broken or new. Its own record lists a doubt.", "r²SCAN": 8.2}]}, {"quantity": "the projectile's greatest depth beneath the host's highest atom, in Å", "methods_and_checks": ["Each value is from one trajectory of a neutral atom into a slab at rest, by Born–Oppenheimer dynamics in VASP in the functional that is named. It hasn't been checked against measurements."], "members": [{"member": "a point 0.1 Å from the highest Si atom", "note": "Its own record lists a doubt.", "r²SCAN": -0.76}, {"member": "point 1 of an evenly scattered sequence", "note": "Its own record lists a doubt.", "r²SCAN": 3.86}]}, {"quantity": "the greatest kinetic energy of any of the slab's atoms, in eV", "methods_and_checks": ["Each value is from one trajectory of a neutral atom into a slab at rest, by Born–Oppenheimer dynamics in VASP in the functional that is named. It hasn't been checked against measurements."], "members": [{"member": "a point 0.1 Å from the highest Si atom", "note": "Its own record lists a doubt.", "r²SCAN": 3.83}, {"member": "point 1 of an evenly scattered sequence", "note": "Its own record lists a doubt.", "r²SCAN": 2.5}]}, {"quantity": "the potential energy at the step with the greatest force on the projectile, in eV", "methods_and_checks": ["Single points in VASP on structures from one r²SCAN trajectory for each member, counted from the slab at rest and the projectile far away. All the methods share those structures, and what an impact leaves is partly chance, so their agreement doesn't make a jump between members a trend. No such energy has been checked against a measurement."], "members": [{"member": "a point 0.1 Å from the highest Si atom", "note": "Its own record lists a doubt.", "r²SCAN": 11.42, "r²SCAN+rVV10": 11.24, "PBEsol": 10.8, "RPBE": 12.09}, {"member": "point 1 of an evenly scattered sequence", "note": "Its own record lists a doubt.", "r²SCAN": 6.56, "r²SCAN+rVV10": 6.42, "PBEsol": 6.08, "RPBE": 7.22}], "agreement": {"margin": 0.2, "all methods": {"on_each_member's_sign": {"agree": 2, "disagree": 0}, "on_each_pair's_order": {"agree": 1, "disagree": 0}}, "r²SCAN+rVV10 against r²SCAN": {"on_each_member's_sign": {"agree": 2, "disagree": 0}, "on_each_pair's_order": {"agree": 1, "disagree": 0}, "mean_difference": -0.16, "mean_absolute_difference_as_percent_of_the_mean_size": 1.8, "mean_absolute_difference_in_changes_between_members_as_percent_of_their_mean_size": 0.8}, "PBEsol against r²SCAN": {"on_each_member's_sign": {"agree": 2, "disagree": 0}, "on_each_pair's_order": {"agree": 1, "disagree": 0}, "mean_difference": -0.55, "mean_absolute_difference_as_percent_of_the_mean_size": 6.1, "mean_absolute_difference_in_changes_between_members_as_percent_of_their_mean_size": 2.9}, "RPBE against r²SCAN": {"on_each_member's_sign": {"agree": 2, "disagree": 0}, "on_each_pair's_order": {"agree": 1, "disagree": 0}, "mean_difference": 0.665, "mean_absolute_difference_as_percent_of_the_mean_size": 7.4, "mean_absolute_difference_in_changes_between_members_as_percent_of_their_mean_size": 0.2}}}]}